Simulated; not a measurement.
{"series": "Adsorption of C2H6 on monoclinic HfO₂(001)", "what_changes": "how the surface is ended", "about": "These values are gathered from the members' own records, and the series may have further members that aren't given here. A pair of members is compared in the methods that have both. The methods disagree on it if two put it in opposite orders, each by more than any stated margin, and it's otherwise too close to tell if one is within that margin. Signs are counted likewise. A percentage is null where the mean size is within the margin. Agreement between methods doesn't show that they're right.", "quantities": [{"quantity": "adsorption energy, in eV", "methods_and_checks": ["Plane-wave PAW DFT, with one adsorbate in a periodic slab's cell. A learned potential proposed the poses, r²SCAN+rVV10 relaxed the best, and the other functionals took its lowest structure, which they relaxed again on metals and left as it was elsewhere, so another form may be lower in them. Each value is for the lowest structure found in which the adsorbate stays whole, counted from the clean slab and the free adsorbate, and is negative for binding. A member that reacted in every start, or in effect in its lowest structure, is missing. Reactions weren't searched for and no barrier was calculated, so a member with no remark on a lower product may be only metastable too. Members can also differ in their cell, as each one's coverage shows, and unlike surfaces in their slab's thickness and in how fully they're ended."], "members": [{"member": "bare monoclinic HfO₂(001)", "note": "0.9 per nm²; H partly bonded to the surface's Hf at 2.40 Å; counted from a metastable form of the clean slab", "r²SCAN+rVV10": -0.41, "rev-vdW-DF2": -0.28, "RPBE-D3": -0.23, "HSE06-D3": -0.39, "ωB97M-V": -0.4}, {"member": "fluorinated monoclinic HfO₂(001), with 7.6 bridging F per nm²", "note": "0.9 per nm²; H partly bonded to the surface's Hf at 2.45 Å; counted from a metastable form of the clean slab; its class is unchecked against measurements", "r²SCAN+rVV10": -0.4, "rev-vdW-DF2": -0.29, "RPBE-D3": -0.29, "HSE06-D3": -0.41, "ωB97M-V": -0.41}, {"member": "aminated monoclinic HfO₂(001), with 3.8 bridging NH₂ and 3.8 bridging OH per nm²", "note": "0.9 per nm²; no bond to the surface; counted from a metastable form of the clean slab; its class is unchecked against measurements", "r²SCAN+rVV10": -0.33, "rev-vdW-DF2": -0.25, "RPBE-D3": -0.34, "HSE06-D3": -0.36, "ωB97M-V": -0.35}, {"member": "hydroxylated monoclinic HfO₂(001), with 7.6 bridging OH per nm²", "note": "0.9 per nm²; no bond to the surface; its class is unchecked against measurements", "r²SCAN+rVV10": -0.34, "rev-vdW-DF2": -0.25, "RPBE-D3": -0.32, "HSE06-D3": -0.35, "ωB97M-V": -0.36}], "agreement": {"margin": 0.05, "all methods": {"on_each_member's_sign": {"agree": 4, "disagree": 0}, "on_each_pair's_order": {"agree": 0, "disagree": 2, "too_close_to_tell": 4}}, "rev-vdW-DF2 against r²SCAN+rVV10": {"on_each_member's_sign": {"agree": 4, "disagree": 0}, "on_each_pair's_order": {"agree": 0, "disagree": 0, "too_close_to_tell": 6}, "mean_difference": 0.103, "mean_absolute_difference_as_percent_of_the_mean_size": 27.7, "mean_absolute_difference_in_changes_between_members_as_percent_of_their_mean_size": null}, "RPBE-D3 against r²SCAN+rVV10": {"on_each_member's_sign": {"agree": 4, "disagree": 0}, "on_each_pair's_order": {"agree": 0, "disagree": 2, "too_close_to_tell": 4}, "mean_difference": 0.075, "mean_absolute_difference_as_percent_of_the_mean_size": 21.6, "mean_absolute_difference_in_changes_between_members_as_percent_of_their_mean_size": null}, "HSE06-D3 against r²SCAN+rVV10": {"on_each_member's_sign": {"agree": 4, "disagree": 0}, "on_each_pair's_order": {"agree": 1, "disagree": 0, "too_close_to_tell": 5}, "mean_difference": -0.0075, "mean_absolute_difference_as_percent_of_the_mean_size": 4.7, "mean_absolute_difference_in_changes_between_members_as_percent_of_their_mean_size": null}, "ωB97M-V against r²SCAN+rVV10": {"on_each_member's_sign": {"agree": 4, "disagree": 0}, "on_each_pair's_order": {"agree": 1, "disagree": 0, "too_close_to_tell": 5}, "mean_difference": -0.01, "mean_absolute_difference_as_percent_of_the_mean_size": 4.1, "mean_absolute_difference_in_changes_between_members_as_percent_of_their_mean_size": null}}}]}